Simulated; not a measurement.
{"material": "P-3m1 NiTe₂(0001) on Cmce Ta₃I₇(001)", "family": "metals on semiconductors and insulators", "design": {"substrate": "Ta3I7", "film": "NiTe2", "fit": 1}, "method": "One abrupt interface between two stoichiometric slabs in vacuum, at 0 K, with the film strained to the substrate. Indices are on the axes of each space group's standard setting. Each crystal was relaxed beforehand in r²SCAN+rVV10 in VASP. The learned potential PET-MAD ranked its faces and endings, and with D3 chose the arrangement, and but for magnetic metals and some other magnets set the film's thinning and inner displacements and each slab's far face, which DFT holds as they are. r²SCAN+rVV10 in our DFT code (PAW, 480 eV, dipole correction) relaxed up to 6 Å on each side of the interface, and the same atoms of each slab alone, for up to three pairs of endings. The values are those of the pair with the highest work of separation less the cost of its two cuts, which is the potential's less what the bare slabs gain in DFT. Band edges are those of the unstrained bulk crystals in HSE06, plus any spin–orbit shift from r²SCAN in VASP, lined up by the atoms' potentials in each slab's middle, and followed to the interface along any field there.", "check_against_measurements": {"summary": "The barriers were compared with published measurements on 249 pairs, whatever face was measured and with a pair's two barriers related by its measured gap, and were 0.45 eV off for electrons and 0.53 for holes (root mean square), with the largest misses on wide gaps. Their differences between two substrates under one metal beat predicting none, though for electrons only narrowly without the gaps of over 5 eV, but those between two metals on one substrate didn't: they were 0.44 eV off against 0.38, though 70% of those measured at 0.2 eV or more had the right sign. The works were compared with those of 62 pairs, mostly from liquid drops on ceramics or glass and then raised by 28% (the median by which the solid metals' calculated surface energies exceed their liquids' measured surface tensions), and were 0.76 J/m² too high on average, most of all on nitrides, SiC and diamond, and their differences were worse than predicting none (1.04 against 0.54 J/m²). The dipole is unchecked. Where two metals' barriers were calculated to differ by 0.65 eV or more, the measured difference was typically a third of that, so a ranking of metals is the calculation's, and may not hold in real contacts. The 25 electron barriers that were calculated at 0.6 eV or less, with 1.5 eV or more for holes, were 0.5 eV too low on average. About a fifth of the library was added after this comparison: most of its magnets, ordered alloys and semimetals, every crystal of over 24 atoms, and those with Pr, Nd or a noble gas. Eleven electron barriers with those metals, seven of them Cr's, were then 0.77 eV off, or 0.43 without Cr on BN, which was 2.2 eV too low. Three more were stopped unfinished.", "properties": {"electron barrier": {"bar": "missed, with an error in a change of substrate of 0.63 eV, against a bar of 0.40 and 1.31 for predicting no change", "least_change_taken_as_resolved": "0.65 eV"}, "hole barrier": {"bar": "missed, with an error in a change of substrate of 0.80 eV, against a bar of 0.40 and 1.71 for predicting no change", "least_change_taken_as_resolved": "0.8 eV"}}, "failed": {"a barrier's change between two metals on one substrate": "an error of 0.44 eV, against a bar of 0.40 and 0.38 for predicting no change", "work of separation": "an error in a change of 1.04 J/m², against a bar of 0.45 and 0.54 for predicting no change"}}, "known_limit": "Against measurements of liquid metals on crystals with a gap, this method's works of separation did worse than predicting no change. They are those of ideal, clean faces, and can be many times the measured ones, above all on diamond, SiC and nitrides.", "warnings": ["Only those faces of Ta₃I₇ that have small cells were tried, so it may have one of lower energy.", "Nothing tests how far the two crystals would react in time, or whether this interface could be grown. Other faces, endings or oxygen contents can give very different values."], "caution": "Some of these results are doubtful; see the notes after them.", "substrate": {"formula": "Ta3I7", "space_group": "Cmce", "lattice_lengths_A": [15.132, 14.595, 12.597], "face": "(001)", "cells_in_the_ending": 1, "outer_planes_before_relaxing": "I₂, I₂ at 0.3 Å, Ta₂ at 2.0 Å, Ta at 2.4 Å (the cut goes through a plane of I₅, and leaves it partly filled, with I₂)", "on_the_relaxed_bare_face": "each element's outermost atom lies at a depth of 0.0 Å for I and 2.0 Å for Ta", "hse06_gap_eV": 1.24, "r2scan_rvv10_gap_without_spin_orbit_coupling_eV": 0.93, "spin_orbit_coupling_included": true, "bare_ionisation_energy_eV": 5.57, "bare_electron_affinity_eV": 4.32}, "film": {"formula": "NiTe2", "space_group": "P-3m1", "lattice_lengths_A": [3.849, 3.849, 5.288], "face": "(0001)", "cells_in_the_ending": 1, "outer_planes_before_relaxing": "Te, Ni at 1.3 Å, Te at 2.6 Å", "on_the_relaxed_bare_face": "each element's outermost atom lies at a depth of 0.0 Å for Te and 1.3 Å for Ni", "note": "The lattice lengths are the unstrained crystal's, and the bare levels the strained film's.", "bare_work_function_eV": 4.69}, "fit": "17 cells of NiTe₂(0001) on 2 of Ta₃I₇(001), with [14-50] along [1-10], in 220.8 Å² and 313 atoms; the film is strained by +3.2% and −1.9% in the plane and −0.6% along its normal", "values": {"electron_barrier_eV": 0.35, "hole_barrier_eV": 0.89, "work_of_separation_J_per_m2": 0.18, "shortest_distance_across_A": 3.52, "interface_dipole_eV": 0.02}, "standard_errors": {}, "definitions": {"electron_barrier_eV": "The substrate's conduction edge less the Fermi level.", "hole_barrier_eV": "The Fermi level less the substrate's valence edge.", "work_of_separation_J_per_m2": "The energy to part the interface into two relaxed slabs, with the film still strained.", "shortest_distance_across_A": "The shortest distance between an atom of the substrate and one of the film.", "interface_dipole_eV": "How far joining raises the film's levels against the substrate's, from where a common vacuum level puts them."}, "search": ["the learned potential PET-MAD, with D3's dispersion, relaxed 32 placings, and has a work of separation of 0.19 J/m² for this one", "Ta₃I₇ ends, before relaxing and in one cell of its face, in I₂, I₂ at 0.3 Å, Ta₂ at 2.0 Å, Ta at 2.4 Å (the cut goes through a plane of I₅, and leaves it partly filled, with I₂)", "NiTe₂ ends, before relaxing and in one cell of its face, in Te, Ni at 1.3 Å, Te at 2.6 Å"], "other_endings": [], "bonding": "shortest distance across 3.52 Å (Te–I, the film's atom first); contacts within 1.17 times their covalent radii and 0.7 Å of both atoms' shortest: none", "structure": {"cell_A": [[10.512, 0.0, 0.0], [0.759, 21.01, 0.0], [0.0, 0.0, 56.0]], "symbols": "I I I I Ta Ta Ta I I I I I I Ta Ta Ta I I I I I I I I Ta Ta Ta I I I I I I Ta Ta Ta I I I I I I I I Ta Ta Ta I I I I I I Ta Ta Ta I I I I I I I I Ta Ta Ta I I I I I I Ta Ta Ta I I I I I I I I Ta Ta Ta I I I I I I Ta Ta Ta I I I I I I I I Ta Ta Ta I I I I I I Ta Ta Ta I I I I I I I I Ta Ta Ta I I I I I I Ta Ta Ta I I I I I I I I Ta Ta Ta I I I I I I Ta Ta Ta I I I I Te Ni Te Te Ni Te Te Ni Te Te Ni Te Te Ni Te Te Ni Te Te Ni Te Te Ni Te Te Ni Te Te Ni Te Te Ni Te Te Ni Te Te Ni Te Te Ni Te Te Ni Te Te Ni Te Te Ni Te Te Ni Te Te Ni Te Te Ni Te Te Ni Te Te Ni Te Te Ni Te Te Ni Te Te Ni Te Te Ni Te Te Ni Te Te Ni Te Te Ni Te Te Ni Te Te Ni Te Te Ni Te Te Ni Te Te Ni Te Te Ni Te Te Ni Te Te Ni Te Te Ni Te Te Ni Te Te Ni Te Te Ni Te Te Ni Te Te Ni Te Te Ni Te Te Ni Te Te Ni Te Te Ni Te Te Ni Te Te Ni Te Te Ni Te Te Ni Te", "substrate_atoms": 160, "positions_from_the_learned_potential_A": [[1.86, 9.15, 7.06], [9.62, 6.6, 7.25], [0.45, 2.34, 7.38], [8.55, 10.26, 7.38], [10.33, 8.82, 9.05], [1.57, 0.48, 9.15], [9.44, 1.11, 9.49], [1.39, 6.82, 10.24], [4.07, 9.45, 10.15], [8.09, 7.81, 10.4], [2.85, 2.67, 10.34], [9.53, 3.7, 10.59], [6.85, 1.13, 10.62], [1.44, 9.4, 11.33], [0.56, 1.66, 11.75], [9.22, 9.99, 11.74], [4.08, 6.67, 13.36], [10.53, 8.2, 13.44], [2.31, 0.28, 13.44], [1.29, 4.11, 13.56], [6.74, 9.36, 13.56], [5.09, 2.95, 13.69], [7.76, 5.53, 13.69], [9.14, 1.42, 13.76], [6.01, 6.9, 15.39], [3.78, 4.75, 15.39], [6.51, 4.15, 15.79], [4.47, 8.95, 16.54], [1.78, 6.36, 16.54], [8.25, 7.95, 16.71], [2.65, 2.55, 16.71], [6.42, 1.55, 16.89], [9.11, 4.14, 16.89], [4.38, 6.36, 17.63], [4.88, 3.61, 18.04], [7.11, 5.76, 18.04], [1.75, 9.08, 19.66], [5.81, 7.55, 19.74], [3.13, 4.98, 19.74], [9.6, 6.4, 19.86], [4.15, 1.14, 19.86], [0.36, 2.3, 19.98], [8.58, 10.23, 19.98], [6.82, 3.83, 20.06], [10.33, 8.86, 21.69], [1.66, 0.51, 21.69], [9.45, 1.1, 22.09], [1.36, 6.81, 22.84], [4.04, 9.39, 22.84], [8.09, 7.8, 23.01], [2.8, 2.7, 23.01], [9.53, 3.7, 23.19], [6.85, 1.11, 23.19], [1.44, 9.4, 23.93], [0.57, 1.64, 24.34], [9.23, 10.0, 24.34], [4.08, 6.67, 25.96], [10.53, 8.2, 26.04], [2.31, 0.28, 26.04], [1.29, 4.11, 26.16], [6.74, 9.36, 26.16], [5.09, 2.95, 26.28], [7.76, 5.53, 26.28], [9.14, 1.42, 26.36], [6.02, 6.91, 27.98], [3.77, 4.74, 27.99], [6.5, 4.14, 28.4], [4.49, 8.96, 29.16], [1.78, 6.39, 29.13], [8.3, 7.91, 29.4], [2.62, 2.56, 29.33], [6.42, 1.55, 29.51], [9.13, 4.15, 29.56], [4.39, 6.36, 30.22], [4.86, 3.58, 30.67], [7.03, 5.7, 30.57], [5.94, 7.54, 32.38], [3.11, 5.04, 32.35], [4.04, 1.35, 32.53], [6.95, 3.79, 32.62], [2.24, 19.66, 7.06], [10.0, 17.1, 7.25], [0.83, 12.85, 7.38], [8.93, 20.76, 7.38], [10.71, 19.33, 9.05], [1.95, 10.98, 9.15], [9.82, 11.62, 9.49], [1.77, 17.32, 10.24], [4.45, 19.96, 10.15], [8.47, 18.32, 10.4], [3.23, 13.18, 10.34], [9.91, 14.21, 10.59], [7.23, 11.64, 10.62], [1.82, 19.9, 11.33], [0.94, 12.16, 11.75], [9.6, 20.5, 11.74], [4.46, 17.18, 13.36], [10.91, 18.71, 13.44], [2.69, 10.78, 13.44], [1.67, 14.61, 13.56], [7.12, 19.87, 13.56], [5.47, 13.46, 13.69], [8.14, 16.03, 13.69], [9.52, 11.92, 13.76], [6.39, 17.4, 15.39], [4.16, 15.25, 15.39], [6.89, 14.65, 15.79], [4.85, 19.46, 16.54], [2.16, 16.87, 16.54], [8.63, 18.46, 16.71], [3.02, 13.06, 16.71], [6.8, 12.06, 16.89], [9.49, 14.65, 16.89], [4.76, 16.86, 17.63], [5.26, 14.11, 18.04], [7.49, 16.26, 18.04], [2.13, 19.59, 19.66], [6.18, 18.06, 19.74], [3.51, 15.48, 19.74], [9.98, 16.9, 19.86], [4.53, 11.65, 19.86], [0.74, 12.81, 19.98], [8.96, 20.73, 19.98], [7.19, 14.34, 20.06], [10.7, 19.37, 21.69], [2.04, 11.01, 21.69], [9.83, 11.61, 22.09], [1.74, 17.31, 22.84], [4.42, 19.9, 22.84], [8.47, 18.31, 23.01], [3.18, 13.21, 23.01], [9.91, 14.2, 23.19], [7.23, 11.62, 23.19], [1.82, 19.91, 23.93], [0.95, 12.15, 24.34], [9.61, 20.5, 24.34], [4.46, 17.18, 25.96], [10.91, 18.71, 26.04], [2.69, 10.78, 26.04], [1.67, 14.61, 26.16], [7.12, 19.87, 26.16], [5.47, 13.46, 26.28], [8.14, 16.03, 26.28], [9.52, 11.92, 26.36], [6.39, 17.43, 27.96], [4.15, 15.25, 27.99], [6.88, 14.66, 28.39], [4.84, 19.48, 29.12], [2.16, 16.9, 29.11], [8.69, 18.47, 29.36], [3.02, 13.07, 29.35], [6.83, 12.09, 29.5], [9.52, 14.71, 29.56], [4.76, 16.89, 30.21], [5.26, 14.12, 30.66], [7.41, 16.27, 30.54], [6.32, 18.13, 32.32], [3.46, 15.56, 32.33], [4.61, 11.88, 32.52], [7.32, 14.45, 32.63], [3.56, 5.86, 48.94], [1.34, 6.25, 47.63], [2.12, 4.17, 46.36], [3.7, 5.76, 43.65], [1.46, 6.16, 42.36], [2.23, 4.09, 41.06], [3.79, 5.7, 38.34], [1.57, 6.07, 37.06], [2.34, 3.98, 35.77], [2.81, 2.15, 48.94], [0.59, 2.54, 47.63], [1.37, 0.46, 46.36], [2.94, 2.06, 43.65], [0.71, 2.46, 42.36], [1.48, 0.39, 41.06], [3.05, 1.99, 38.35], [0.82, 2.36, 37.08], [1.61, 0.29, 35.74], [2.81, 19.45, 48.94], [11.11, 19.85, 47.63], [1.37, 17.77, 46.36], [2.95, 19.36, 43.65], [0.72, 19.76, 42.36], [1.49, 17.69, 41.06], [3.06, 19.29, 38.33], [0.85, 19.67, 37.05], [1.63, 17.59, 35.73], [2.06, 15.74, 48.94], [10.35, 16.14, 47.63], [0.62, 14.06, 46.36], [2.2, 15.65, 43.65], [10.48, 16.05, 42.36], [0.73, 13.98, 41.06], [2.31, 15.58, 38.34], [10.61, 15.97, 37.06], [0.87, 13.89, 35.74], [1.31, 12.04, 48.94], [9.6, 12.43, 47.63], [10.38, 10.35, 46.36], [1.45, 11.94, 43.65], [9.72, 12.34, 42.36], [10.49, 10.27, 41.06], [1.57, 11.87, 38.34], [9.86, 12.25, 37.08], [10.62, 10.18, 35.75], [7.31, 7.09, 48.94], [5.09, 7.49, 47.63], [5.87, 5.41, 46.36], [7.45, 7.0, 43.65], [5.22, 7.4, 42.36], [5.99, 5.33, 41.06], [7.55, 6.92, 38.34], [5.32, 7.35, 37.09], [6.09, 5.29, 35.79], [6.56, 3.38, 48.94], [4.34, 3.78, 47.63], [5.12, 1.7, 46.36], [6.7, 3.29, 43.65], [4.47, 3.69, 42.36], [5.23, 1.62, 41.06], [6.8, 3.21, 38.31], [4.58, 3.61, 37.05], [5.39, 1.53, 35.77], [6.57, 20.69, 48.94], [3.59, 0.07, 47.63], [5.13, 19.0, 46.36], [6.7, 20.59, 43.65], [4.47, 20.99, 42.36], [5.24, 18.92, 41.06], [6.82, 20.54, 38.33], [4.59, 20.93, 37.07], [5.36, 18.86, 35.78], [5.82, 16.98, 48.94], [3.6, 17.37, 47.63], [4.38, 15.29, 46.36], [5.95, 16.89, 43.65], [3.72, 17.29, 42.36], [4.49, 15.22, 41.06], [6.08, 16.82, 38.35], [3.85, 17.2, 37.07], [4.66, 15.12, 35.8], [5.06, 13.27, 48.94], [2.84, 13.67, 47.63], [3.62, 11.59, 46.36], [5.2, 13.18, 43.65], [2.97, 13.58, 42.36], [3.74, 11.51, 41.06], [5.32, 13.12, 38.36], [3.09, 13.5, 37.06], [3.86, 11.39, 35.81], [4.31, 9.56, 48.94], [2.09, 9.96, 47.63], [2.87, 7.88, 46.36], [4.45, 9.47, 43.65], [2.22, 9.87, 42.36], [2.98, 7.8, 41.06], [4.53, 9.42, 38.36], [2.31, 9.77, 37.1], [3.1, 7.71, 35.75], [0.56, 8.33, 48.94], [8.85, 8.72, 47.63], [9.63, 6.64, 46.36], [0.69, 8.24, 43.65], [8.97, 8.64, 42.36], [9.74, 6.56, 41.06], [0.78, 8.13, 38.35], [9.08, 8.55, 37.07], [9.86, 6.48, 35.73], [10.32, 4.62, 48.94], [8.1, 5.02, 47.63], [8.88, 2.94, 46.36], [10.45, 4.53, 43.65], [8.22, 4.93, 42.36], [8.99, 2.86, 41.06], [10.55, 4.45, 38.34], [8.33, 4.85, 37.05], [9.13, 2.76, 35.75], [9.56, 0.91, 48.94], [7.34, 1.31, 47.63], [8.88, 20.24, 46.36], [9.7, 0.82, 43.65], [7.47, 1.22, 42.36], [9.0, 20.16, 41.06], [9.83, 0.72, 38.35], [7.61, 1.13, 37.07], [9.14, 20.08, 35.73], [9.57, 18.22, 48.94], [7.35, 18.61, 47.63], [8.13, 16.53, 46.36], [9.71, 18.12, 43.65], [7.47, 18.52, 42.36], [8.24, 16.45, 41.06], [9.82, 18.05, 38.33], [7.6, 18.45, 37.06], [8.39, 16.38, 35.77], [8.82, 14.51, 48.94], [6.6, 14.9, 47.63], [7.38, 12.82, 46.36], [8.95, 14.42, 43.65], [6.72, 14.82, 42.36], [7.49, 12.74, 41.06], [9.1, 14.34, 38.35], [6.87, 14.73, 37.09], [7.63, 12.63, 35.8], [8.07, 10.8, 48.94], [5.85, 11.2, 47.63], [6.63, 9.12, 46.36], [8.2, 10.71, 43.65], [5.97, 11.11, 42.36], [6.74, 9.04, 41.06], [8.33, 10.63, 38.36], [6.09, 11.03, 37.1], [6.86, 8.97, 35.78]], "relaxed_positions_A": [[1.86, 9.15, 7.06], [9.62, 6.6, 7.25], [0.45, 2.34, 7.38], [8.55, 10.26, 7.38], [10.33, 8.82, 9.05], [1.57, 0.48, 9.15], [9.44, 1.11, 9.49], [1.39, 6.82, 10.24], [4.07, 9.45, 10.15], [8.09, 7.81, 10.4], [2.85, 2.67, 10.34], [9.53, 3.7, 10.59], [6.85, 1.13, 10.62], [1.44, 9.4, 11.33], [0.56, 1.66, 11.75], [9.22, 9.99, 11.74], [4.08, 6.67, 13.36], [10.53, 8.2, 13.44], [2.31, 0.28, 13.44], [1.29, 4.11, 13.56], [6.74, 9.36, 13.56], [5.09, 2.95, 13.69], [7.76, 5.53, 13.69], [9.14, 1.42, 13.76], [6.01, 6.9, 15.39], [3.78, 4.75, 15.39], [6.51, 4.15, 15.79], [4.47, 8.95, 16.54], [1.78, 6.36, 16.54], [8.25, 7.95, 16.71], [2.65, 2.55, 16.71], [6.42, 1.55, 16.89], [9.11, 4.14, 16.89], [4.38, 6.36, 17.63], [4.88, 3.61, 18.04], [7.11, 5.76, 18.04], [1.75, 9.08, 19.66], [5.81, 7.55, 19.74], [3.13, 4.98, 19.74], [9.6, 6.4, 19.86], [4.15, 1.14, 19.86], [0.36, 2.3, 19.98], [8.58, 10.23, 19.98], [6.82, 3.83, 20.06], [10.33, 8.86, 21.69], [1.66, 0.51, 21.69], [9.45, 1.1, 22.09], [1.36, 6.81, 22.84], [4.04, 9.39, 22.84], [8.09, 7.8, 23.01], [2.8, 2.7, 23.01], [9.53, 3.7, 23.19], [6.85, 1.11, 23.19], [1.44, 9.4, 23.93], [0.57, 1.64, 24.34], [9.23, 10.0, 24.34], [4.08, 6.67, 25.96], [10.53, 8.2, 26.04], [2.31, 0.28, 26.04], [1.29, 4.11, 26.16], [6.74, 9.36, 26.16], [5.09, 2.95, 26.28], [7.76, 5.53, 26.28], [9.14, 1.42, 26.36], [6.01, 6.89, 28.0], [3.78, 4.75, 27.99], [6.52, 4.12, 28.36], [4.5, 8.97, 29.16], [1.78, 6.39, 29.12], [8.3, 7.92, 29.39], [2.63, 2.58, 29.32], [6.43, 1.55, 29.49], [9.13, 4.17, 29.52], [4.37, 6.37, 30.23], [4.88, 3.6, 30.65], [7.02, 5.71, 30.56], [5.91, 7.55, 32.35], [3.12, 5.02, 32.35], [4.08, 1.35, 32.46], [6.96, 3.82, 32.59], [2.24, 19.66, 7.06], [10.0, 17.1, 7.25], [0.83, 12.85, 7.38], [8.93, 20.76, 7.38], [10.71, 19.33, 9.05], [1.95, 10.98, 9.15], [9.82, 11.62, 9.49], [1.77, 17.32, 10.24], [4.45, 19.96, 10.15], [8.47, 18.32, 10.4], [3.23, 13.18, 10.34], [9.91, 14.21, 10.59], [7.23, 11.64, 10.62], [1.82, 19.9, 11.33], [0.94, 12.16, 11.75], [9.6, 20.5, 11.74], [4.46, 17.18, 13.36], [10.91, 18.71, 13.44], [2.69, 10.78, 13.44], [1.67, 14.61, 13.56], [7.12, 19.87, 13.56], [5.47, 13.46, 13.69], [8.14, 16.03, 13.69], [9.52, 11.92, 13.76], [6.39, 17.4, 15.39], [4.16, 15.25, 15.39], [6.89, 14.65, 15.79], [4.85, 19.46, 16.54], [2.16, 16.87, 16.54], [8.63, 18.46, 16.71], [3.02, 13.06, 16.71], [6.8, 12.06, 16.89], [9.49, 14.65, 16.89], [4.76, 16.86, 17.63], [5.26, 14.11, 18.04], [7.49, 16.26, 18.04], [2.13, 19.59, 19.66], [6.18, 18.06, 19.74], [3.51, 15.48, 19.74], [9.98, 16.9, 19.86], [4.53, 11.65, 19.86], [0.74, 12.81, 19.98], [8.96, 20.73, 19.98], [7.19, 14.34, 20.06], [10.7, 19.37, 21.69], [2.04, 11.01, 21.69], [9.83, 11.61, 22.09], [1.74, 17.31, 22.84], [4.42, 19.9, 22.84], [8.47, 18.31, 23.01], [3.18, 13.21, 23.01], [9.91, 14.2, 23.19], [7.23, 11.62, 23.19], [1.82, 19.91, 23.93], [0.95, 12.15, 24.34], [9.61, 20.5, 24.34], [4.46, 17.18, 25.96], [10.91, 18.71, 26.04], [2.69, 10.78, 26.04], [1.67, 14.61, 26.16], [7.12, 19.87, 26.16], [5.47, 13.46, 26.28], [8.14, 16.03, 26.28], [9.52, 11.92, 26.36], [6.38, 17.41, 27.98], [4.17, 15.26, 27.99], [6.91, 14.63, 28.35], [4.85, 19.49, 29.12], [2.15, 16.91, 29.09], [8.67, 18.46, 29.36], [3.03, 13.09, 29.33], [6.84, 12.08, 29.5], [9.51, 14.71, 29.54], [4.72, 16.92, 30.22], [5.27, 14.15, 30.64], [7.38, 16.27, 30.53], [6.27, 18.13, 32.3], [3.46, 15.54, 32.31], [4.6, 11.9, 32.47], [7.3, 14.46, 32.62], [3.45, 5.89, 48.94], [1.23, 6.28, 47.63], [2.01, 4.2, 46.36], [3.59, 5.79, 43.65], [1.35, 6.19, 42.36], [2.12, 4.12, 41.06], [3.81, 5.7, 38.39], [1.57, 6.08, 37.1], [2.34, 3.99, 35.82], [2.7, 2.18, 48.94], [0.48, 2.57, 47.63], [1.26, 0.49, 46.36], [2.83, 2.09, 43.65], [0.6, 2.49, 42.36], [1.37, 0.41, 41.06], [3.06, 1.98, 38.39], [0.82, 2.36, 37.12], [1.6, 0.3, 35.79], [2.71, 19.48, 48.94], [11.0, 19.88, 47.63], [1.27, 17.8, 46.36], [2.84, 19.39, 43.65], [0.61, 19.79, 42.36], [1.38, 17.72, 41.06], [3.08, 19.28, 38.37], [0.85, 19.67, 37.09], [1.62, 17.59, 35.78], [1.95, 15.77, 48.94], [10.24, 16.17, 47.63], [0.51, 14.09, 46.36], [2.09, 15.68, 43.65], [10.37, 16.08, 42.36], [0.63, 14.01, 41.06], [2.33, 15.58, 38.39], [10.61, 15.97, 37.1], [0.87, 13.89, 35.78], [1.2, 12.07, 48.94], [9.49, 12.46, 47.63], [10.27, 10.38, 46.36], [1.34, 11.97, 43.65], [9.62, 12.37, 42.36], [10.38, 10.3, 41.06], [1.57, 11.86, 38.39], [9.86, 12.26, 37.12], [10.62, 10.18, 35.8], [7.21, 7.12, 48.94], [4.98, 7.52, 47.63], [5.77, 5.44, 46.36], [7.34, 7.03, 43.65], [5.11, 7.43, 42.36], [5.88, 5.36, 41.06], [7.56, 6.93, 38.38], [5.32, 7.34, 37.13], [6.08, 5.28, 35.85], [6.45, 3.41, 48.94], [4.23, 3.81, 47.63], [5.01, 1.73, 46.36], [6.59, 3.32, 43.65], [4.36, 3.72, 42.36], [5.13, 1.65, 41.06], [6.83, 3.21, 38.36], [4.58, 3.62, 37.11], [5.39, 1.54, 35.82], [6.46, 20.72, 48.94], [3.48, 0.1, 47.63], [5.02, 19.03, 46.36], [6.6, 20.62, 43.65], [4.36, 21.02, 42.36], [5.13, 18.95, 41.06], [6.84, 20.53, 38.37], [4.59, 20.93, 37.11], [5.35, 18.86, 35.82], [5.71, 17.01, 48.94], [3.49, 17.4, 47.63], [4.27, 15.32, 46.36], [5.84, 16.92, 43.65], [3.61, 17.32, 42.36], [4.38, 15.25, 41.06], [6.09, 16.82, 38.39], [3.85, 17.2, 37.11], [4.65, 15.12, 35.84], [4.96, 13.3, 48.94], [2.73, 13.7, 47.63], [3.52, 11.62, 46.36], [5.09, 13.21, 43.65], [2.86, 13.61, 42.36], [3.63, 11.54, 41.06], [5.34, 13.12, 38.39], [3.09, 13.5, 37.12], [3.85, 11.39, 35.87], [4.2, 9.59, 48.94], [1.98, 9.99, 47.63], [2.76, 7.91, 46.36], [4.34, 9.5, 43.65], [2.11, 9.9, 42.36], [2.88, 7.83, 41.06], [4.55, 9.41, 38.4], [2.32, 9.77, 37.14], [3.1, 7.72, 35.79], [0.45, 8.36, 48.94], [8.74, 8.75, 47.63], [9.52, 6.67, 46.36], [0.58, 8.27, 43.65], [8.86, 8.67, 42.36], [9.63, 6.59, 41.06], [0.79, 8.14, 38.4], [9.09, 8.55, 37.1], [9.86, 6.48, 35.77], [10.21, 4.65, 48.94], [7.99, 5.05, 47.63], [8.77, 2.97, 46.36], [10.34, 4.56, 43.65], [8.11, 4.96, 42.36], [8.88, 2.89, 41.06], [10.57, 4.45, 38.38], [8.34, 4.85, 37.09], [9.13, 2.76, 35.79], [9.46, 0.94, 48.94], [7.23, 1.34, 47.63], [8.77, 20.27, 46.36], [9.59, 0.85, 43.65], [7.36, 1.25, 42.36], [8.89, 20.19, 41.06], [9.84, 0.73, 38.4], [7.61, 1.14, 37.11], [9.13, 20.07, 35.77], [9.46, 18.24, 48.94], [7.24, 18.64, 47.63], [8.02, 16.56, 46.36], [9.6, 18.15, 43.65], [7.37, 18.55, 42.36], [8.13, 16.48, 41.06], [9.84, 18.05, 38.38], [7.6, 18.45, 37.1], [8.39, 16.37, 35.81], [8.71, 14.54, 48.94], [6.49, 14.93, 47.63], [7.27, 12.85, 46.36], [8.85, 14.45, 43.65], [6.61, 14.84, 42.36], [7.38, 12.77, 41.06], [9.11, 14.34, 38.4], [6.88, 14.74, 37.12], [7.63, 12.64, 35.84], [7.96, 10.83, 48.94], [5.74, 11.22, 47.63], [6.52, 9.15, 46.36], [8.09, 10.74, 43.65], [5.86, 11.14, 42.36], [6.63, 9.07, 41.06], [8.34, 10.63, 38.4], [6.09, 11.03, 37.14], [6.86, 8.97, 35.81]], "largest_force_eV_per_A": 0.039}, "notes_on_the_results": {"warnings": ["Ta₃I₇'s bare levels, and so the dipole, are those of its partly filled plane, and may be far from a real surface's. So may the line-up, where the crystals hardly bond."]}, "run_times": ["structure search with the learned potential PET-MAD and D3 (313 atoms): 424 s on 16 vCPUs (AMD EPYC).", "r²SCAN+rVV10 potentials and edges of a bulk crystal in our DFT code (40 atoms): 30 s on 16 vCPUs (Intel Xeon).", "HSE06 band edges of a bulk crystal in our DFT code (40 atoms): 36 s on 60 vCPUs (AMD EPYC).", "r²SCAN+rVV10 relaxation of a slab in our DFT code (313 atoms): 3,032 s on 60 vCPUs (Intel Xeon).", "r²SCAN+rVV10 single point of a slab in our DFT code (313 atoms): 2,610 s on 60 vCPUs (Intel Xeon).", "r²SCAN+rVV10 relaxation of a slab in our DFT code, 2 runs (153 to 160 atoms): 97 to 988 s each on 16 vCPUs (AMD EPYC).", "r²SCAN+rVV10 single point of a slab in our DFT code, 2 runs (153 to 160 atoms): 117 to 400 s each on 16 vCPUs (Intel Xeon)."]}